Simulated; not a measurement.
{"series": "Adsorption of CoCp2 on NHx-ended nitrides", "what_changes": "the nitride", "about": "These values are gathered from the members' own records, and the series may have further members that aren't given here. A pair of members is compared in the methods that have both. The methods disagree on it if two put it in opposite orders, each by more than any stated margin, and it's otherwise too close to tell if one is within that margin. Signs are counted likewise. A percentage is null where the mean size is within the margin. Agreement between methods doesn't show that they're right.", "quantities": [{"quantity": "adsorption energy, in eV", "methods_and_checks": ["Plane-wave PAW DFT, with one adsorbate in a periodic slab's cell. A learned potential proposed the poses, r²SCAN+rVV10 relaxed the best, and the other functionals took its lowest structure, which they relaxed again on metals and left as it was elsewhere, so another form may be lower in them. Each value is for the lowest structure found in which the adsorbate stays whole, counted from the clean slab and the free adsorbate, and is negative for binding. A member that reacted in every start, or in effect in its lowest structure, is missing. Reactions weren't searched for and no barrier was calculated, so a member with no remark on a lower product may be only metastable too. Members can also differ in their cell, as each one's coverage shows, and unlike surfaces in their slab's thickness and in how fully they're ended."], "members": [{"member": "AlN(0001), with NH₂ on three in four of the top Al atoms and NH₃ on the rest", "note": "1.0 per nm²; no bond to the surface; its class is unchecked against measurements", "r²SCAN+rVV10": -0.51, "rev-vdW-DF2": -0.45, "RPBE-D3": -0.55, "HSE06-D3": -0.53, "ωB97M-V": -0.59}, {"member": "β-Si₃N₄(0001) with 6.0 NH₂ and 6.0 NH per nm²", "note": "0.7 per nm²; no bond to the surface; its class is unchecked against measurements", "r²SCAN+rVV10": -0.53, "rev-vdW-DF2": -0.44, "RPBE-D3": -0.52, "HSE06-D3": -0.56, "ωB97M-V": -0.58}, {"member": "TiN(111), with a full layer of NH in the places of the next N", "note": "1.1 per nm²; no bond to the surface; its class is unchecked against measurements", "r²SCAN+rVV10": -0.6, "rev-vdW-DF2": -0.48, "vdW-DF2": -0.5}, {"member": "GaN(0001), with NH₂ on three in four of the top Ga atoms and NH₃ on the rest", "note": "1.0 per nm²; no bond to the surface; its class is unchecked against measurements", "r²SCAN+rVV10": -0.53, "rev-vdW-DF2": -0.43, "RPBE-D3": -0.42, "HSE06-D3": -0.49, "ωB97M-V": -0.56}, {"member": "θ-TaN(0001), with a full layer of NH in the places of the next N", "note": "1.1 per nm²; no bond to the surface; counted from a magnetic state of the clean slab, 0.04 eV below its first in r²SCAN+rVV10; its class is unchecked against measurements; its own record has a doubt", "r²SCAN+rVV10": -0.64, "rev-vdW-DF2": -0.51, "vdW-DF2": -0.52}], "agreement": {"margin": 0.05, "all methods": {"on_each_member's_sign": {"agree": 5, "disagree": 0}, "on_each_pair's_order": {"agree": 3, "disagree": 0, "too_close_to_tell": 7}}, "rev-vdW-DF2 against r²SCAN+rVV10": {"on_each_member's_sign": {"agree": 5, "disagree": 0}, "on_each_pair's_order": {"agree": 3, "disagree": 0, "too_close_to_tell": 7}, "mean_difference": 0.1, "mean_absolute_difference_as_percent_of_the_mean_size": 17.8, "mean_absolute_difference_in_changes_between_members_as_percent_of_their_mean_size": 51.5}, "RPBE-D3 against r²SCAN+rVV10": {"on_each_member's_sign": {"agree": 3, "disagree": 0}, "on_each_pair's_order": {"agree": 0, "disagree": 0, "too_close_to_tell": 3}, "mean_difference": 0.0267, "mean_absolute_difference_as_percent_of_the_mean_size": 10.2, "mean_absolute_difference_in_changes_between_members_as_percent_of_their_mean_size": null}, "HSE06-D3 against r²SCAN+rVV10": {"on_each_member's_sign": {"agree": 3, "disagree": 0}, "on_each_pair's_order": {"agree": 0, "disagree": 0, "too_close_to_tell": 3}, "mean_difference": -0.00333, "mean_absolute_difference_as_percent_of_the_mean_size": 5.7, "mean_absolute_difference_in_changes_between_members_as_percent_of_their_mean_size": null}, "ωB97M-V against r²SCAN+rVV10": {"on_each_member's_sign": {"agree": 3, "disagree": 0}, "on_each_pair's_order": {"agree": 0, "disagree": 0, "too_close_to_tell": 3}, "mean_difference": -0.0533, "mean_absolute_difference_as_percent_of_the_mean_size": 10.2, "mean_absolute_difference_in_changes_between_members_as_percent_of_their_mean_size": null}, "vdW-DF2 against r²SCAN+rVV10": {"on_each_member's_sign": {"agree": 2, "disagree": 0}, "on_each_pair's_order": {"agree": 0, "disagree": 0, "too_close_to_tell": 1}, "mean_difference": 0.11, "mean_absolute_difference_as_percent_of_the_mean_size": 17.7, "mean_absolute_difference_in_changes_between_members_as_percent_of_their_mean_size": null}}}]}